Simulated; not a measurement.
{"property": "nucleation of a metal on a surface: a small cluster, flat against heaped", "metal": "Sb", "atoms": 3, "substrate": "W(110), with half a layer of O in threefold hollows (2×1)", "series": ["Sb clusters on W(110), with half a layer of O in threefold hollows (2×1), by the number of atoms", "Clusters of 3 atoms on W(110), with half a layer of O in threefold hollows (2×1), by the metal", "Clusters of 3 Sb atoms, by the substrate"], "slab": "The slab was cut from the bulk crystal, with 4 atomic layers. The lowest 2 are held at the bulk's places. Its cell has 72 atoms.", "method": "Plane-wave PAW DFT, with a dipole correction, a 3×3 k-mesh and 0.15 eV of Gaussian smearing, from which the energies are extrapolated to none. r²SCAN+rVV10 (cutoff 570 eV) chose the structures. RPBE (510 eV) and PBEsol (510 eV) relaxed those again wherever they give a value, with no wider search. All are on r²SCAN+rVV10's lattice. In the DFT code each final energy had a search for lower electronic states with collinear spins, which doesn't try every magnetic order. There is no spin–orbit, zero-point or thermal term, and no vibrations were calculated. The free atom is in each method's lowest state, which needn't be the real atom's.", "search": "The learned potentials PET-MAD-S v1.6.0 and PET-OMat-S v1.0.0 (with D3) and a third one relaxed 370 random, grown and altered starts, and any that split or came within 4.3 Å of its periodic image was dropped. r²SCAN+rVV10 at 450 eV on a 2×2 k-mesh shifted off Γ began to relax 9 of their low structures, and went on with 7, of which 3 had the full settings. A potential also chose some of the relaxations' steps, but every structure here ends on DFT's own forces (at most 0.06 eV/Å, or 0.08 in the other relaxed methods).", "definitions": "A cluster is heaped if an atom sits on top of others, or stands over 1.2 Å above one and clearly further from the slab, so an upright one counts. Any other is called flat, and can be tilted, puckered or even three-dimensional. Either may be a saddle. One under which a bond of the slab has parted counts apart, as reacted. Reactions, alloying and defects weren't searched for. But for their difference, the energies are of the lower of flat and heaped, and a positive binding is a gain.", "known_errors": "This method missed our own marks against measurements. In r²SCAN+rVV10, dimers' binding on metals had a median error of 47% (0.09 eV; always guessing the measured median gives 34%), too strong in 6 of 14, with the right sign in 10 of 11 changes over 0.1 eV. Lone atoms' binding, nearly all on metals, had a median error of 26% (0.53 eV; always guessing the measured median gives 15%), too strong in 21 of 26, with the right sign in 48 of 62 changes over 0.1 eV. Whether the flat cluster of six is the lower gave the observed wetting in 50 of 59 pairs, and wrongly said 'wets' in 9 and 'does not wet' in 0, while guessing that metals alone are wetted gets 50. No nitride, silica or passivated face was among these. A search of twice the effort from another seed, on 25 random pairs of this sort, ended over 0.1 eV lower for 8 of 129 structures and as much higher for 1 (by at most 1.2 eV, or 11% of that one's binding against free atoms). It found 6 forms that the first hadn't, and missed 3. With a denser mesh (and a metal one layer thicker) or a wider sheet, the binding per atom of 12 clusters of four against free atoms moved by at most 0.09 eV (2%). Heaped less flat moved by at most 0.11 eV (10% of its mean size), but for one case whose new search missed the lowest heap, by 2.0 eV.", "energies_eV": {"binding per atom, against lone adatoms": {"r²SCAN+rVV10": -0.06, "RPBE": -0.05, "PBEsol": -0.03}, "binding of the last atom, against a lone adatom": {"r²SCAN+rVV10": -0.05, "RPBE": -0.06, "PBEsol": 0.0}, "binding per atom, against free atoms": {"r²SCAN+rVV10": 3.38, "RPBE": 2.61, "PBEsol": 3.67}}, "agreement_on_the_sign": {"binding per atom, against lone adatoms": "too close to tell, as a value is within 0.04 eV of zero"}, "changes_of_form": ["In PBEsol the heaped cluster became flat."], "structures_in_r²SCAN+rVV10": {"surface_cell_ang": [[10.95, 0.0], [-3.65, 10.32]], "flat": {"shape": "a line", "raised_atoms": 0, "distances_between_neighbours_ang": [2.89, 3.2], "each_atom's_nearest_in_the_slab_ang": ["W 2.79, W 2.81, W 3.03, O 3.11", "W 2.75, W 2.80, W 2.87, O 2.98", "W 2.72, W 2.84, W 3.06, O 3.07"], "heights_over_the_clean_slab's_highest_atom_but_H_ang": [1.27, 1.1, 1.25], "largest_move_of_a_slab_atom_but_H_ang": 0.21, "bader_charge_e": -0.12, "atoms'_Hirshfeld_moments_muB": [0.0, 0.0, 0.0], "moment_of_the_cell_muB": 0.0, "work_function_eV": 5.04, "binding_within_the_cluster_lifted_off_and_frozen_eV": 2.58, "binding_of_that_frozen_cluster_to_the_slab_eV": 7.56, "distance_to_its_periodic_image_ang": 4.9, "atoms_from_its_middle_ang": ["Sb -0.02 -0.12 0.06", "Sb -1.06 2.90 -0.11", "Sb 1.08 -2.79 0.04"], "nearest_slab_atoms_ang": ["W 2.30 -3.39 -2.31", "W -0.45 4.38 -2.35", "W 1.35 -0.80 -2.27", "W -2.26 1.66 -2.31", "W -1.34 -0.91 -2.29", "W -0.39 -3.50 -2.28", "W 0.44 1.76 -2.27", "O -3.80 2.58 -1.21", "O 3.87 -2.54 -1.21", "O -2.86 0.00 -1.19", "O -1.91 -2.62 -1.18", "O 2.97 0.05 -1.18", "O 2.03 2.63 -1.18", "W -3.09 4.26 -2.30", "O 1.07 5.23 -1.19", "O -0.91 -5.22 -1.18"]}, "heaped": {"shape": "planar", "raised_atoms": 1, "distances_between_neighbours_ang": [2.69, 2.78, 3.01], "each_atom's_nearest_in_the_slab_ang": ["W 2.79, W 2.83, O 2.89, W 2.96", "O 2.38", "O 3.92"], "heights_over_the_clean_slab's_highest_atom_but_H_ang": [1.16, 1.92, 3.54], "largest_move_of_a_slab_atom_but_H_ang": 0.25, "bader_charge_e": 0.3, "atoms'_Hirshfeld_moments_muB": [0.0, 0.0, 0.0], "moment_of_the_cell_muB": 0.0, "work_function_eV": 4.64, "binding_within_the_cluster_lifted_off_and_frozen_eV": 5.1, "binding_of_that_frozen_cluster_to_the_slab_eV": 2.25, "distance_to_its_periodic_image_ang": 8.7, "atoms_from_its_middle_ang": ["Sb -1.27 0.47 -1.05", "Sb 1.12 -1.19 -0.29", "Sb 0.15 0.72 1.33"], "nearest_slab_atoms_ang": ["O 1.96 0.11 -2.09", "W -0.59 1.89 -3.35", "O 2.72 -2.49 -2.21", "W -2.37 -0.84 -3.30", "O -3.89 0.12 -2.22", "W 0.28 -0.73 -3.26", "W -3.23 1.79 -3.34", "O 0.93 2.75 -2.17"]}}, "lone_adatom": {"binding_against_the_free_atom_eV": {"r²SCAN+rVV10": 3.43, "RPBE": 2.66, "PBEsol": 3.7}, "in_r²SCAN+rVV10": {"each_atom's_nearest_in_the_slab_ang": ["W 2.73, W 2.79, W 2.84, O 2.97"], "heights_over_the_clean_slab's_highest_atom_but_H_ang": [1.05], "largest_move_of_a_slab_atom_but_H_ang": 0.19, "bader_charge_e": -0.06, "atoms'_Hirshfeld_moments_muB": [0.0], "moment_of_the_cell_muB": 0.0, "work_function_eV": 5.09}}, "free_atom's_unpaired_electrons": {"r²SCAN+rVV10": 3.0, "RPBE": 3.0, "PBEsol": 3.0}, "clean_slab_in_r²SCAN+rVV10": {"work_function_eV": 5.13}, "other_runs": "Those of the lone adatom, the clean slab and the other references are in this pair's record of two atoms, and each smaller cluster's in its own.", "notes_on_the_results": {"doubts": ["With 3 Sb, a heaped structure that was about 0.8 eV lower on the rough settings didn't keep that form as it was relaxed further. So the heaped one that is left lies high, and the energies that would rest on it are left out."]}, "run_times": ["relaxations with a learned potential, and not DFT, 4 runs (75 atoms): 1 to 15 s each on one shared H100.", "search for a cluster's structures on the learned potential PET-MAD-S v1.6.0 (75 atoms): 384 s on 8 vCPUs (AMD EPYC).", "search for a cluster's structures on the learned potential PET-OMat-S v1.0.0 (75 atoms): 213 s on 8 vCPUs (Intel Xeon).", "r²SCAN+rVV10 points of a first look at a cluster, in the DFT code (75 atoms): 11 s on one H100.", "r²SCAN+rVV10 points of a first look at a cluster (first steps chosen on PET-MAD-S v1.6.0, corrected to them), in the DFT code, 5 runs (75 atoms): 18 to 23 s each on one H100.", "r²SCAN+rVV10 points of a first look at a cluster (first steps chosen on PET-OMat-S v1.0.0, corrected to them), in the DFT code, 3 runs (75 atoms): 17 to 22 s each on one H100.", "r²SCAN+rVV10 points that relax a cluster (first steps chosen on PET-MAD-S v1.6.0, corrected to them), in the DFT code, 5 runs (75 atoms): 15 to 42 s each on one H100.", "r²SCAN+rVV10 points that relax a cluster (first steps chosen on PET-OMat-S v1.0.0, corrected to them), in the DFT code, 2 runs (75 atoms): 29 to 48 s each on one H100.", "r²SCAN+rVV10 points that relax a cluster, with the search for lower states (first steps chosen on PET-OMat-S v1.0.0, corrected to them), in the DFT code, 2 runs (75 atoms): 55 to 60 s each on one H100.", "r²SCAN+rVV10 points that relax a cluster, with the search for lower states (first steps chosen on PET-MAD-S v1.6.0, corrected to them), in the DFT code (75 atoms): 66 s on one H100.", "RPBE points that relax a cluster, with the search for lower states (first steps chosen on PET-OMat-S v1.0.0, corrected to them), in the DFT code (75 atoms): 31 s on one H100.", "PBEsol points that relax a cluster, with the search for lower states (first steps chosen on PET-OMat-S v1.0.0, corrected to them), in the DFT code (75 atoms): 29 s on one H100.", "r²SCAN+rVV10 single points of a cluster lifted off its slab, with the search for lower states, in the DFT code, 2 runs (3 atoms): 10 to 11 s each on one H100.", "RPBE points that relax a cluster, with the search for lower states (first steps chosen on PET-MAD-S v1.6.0, corrected to them), in the DFT code (75 atoms): 59 s on one H100.", "PBEsol points that relax a cluster, with the search for lower states (first steps chosen on PET-MAD-S v1.6.0, corrected to them), in the DFT code (75 atoms): 71 s on one H100.", "PBEsol points that relax a cluster, with the search for lower states, in the DFT code (75 atoms): 69 s on one H100."]}